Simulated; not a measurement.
{"series": "Adsorption of MoO2Cl2 on bare TiO₂ and SrTiO₃", "what_changes": "the form and face", "about": "These values are gathered from the members' own records, and the series may have further members that aren't given here. A pair of members is compared in the methods that have both. The methods disagree on it if two put it in opposite orders, each by more than any stated margin, and it's otherwise too close to tell if one is within that margin. Signs are counted likewise. A percentage is null where the mean size is within the margin. Agreement between methods doesn't show that they're right.", "quantities": [{"quantity": "adsorption energy, in eV", "methods_and_checks": ["Plane-wave PAW DFT, with one adsorbate in a periodic slab's cell. A learned potential proposed the poses, r²SCAN+rVV10 relaxed the best, and the other functionals took its lowest structure, which they relaxed again on metals and left as it was elsewhere, so another form may be lower in them. Each value is for the lowest structure found in which the adsorbate stays whole, counted from the clean slab and the free adsorbate, and is negative for binding. A member that reacted in every start, or in effect in its lowest structure, is missing. Reactions weren't searched for and no barrier was calculated, so a member with no remark on a lower product may be only metastable too. Members can also differ in their cell, as each one's coverage shows, and unlike surfaces in their slab's thickness and in how fully they're ended."], "members": [{"member": "bare rutile TiO₂(110)", "note": "0.9 per nm²; O bonded to the surface's Ti at 1.82 Å; the search also met a lower product of a reaction, at -1.99 eV in r²SCAN+rVV10; its class is unchecked against measurements", "r²SCAN+rVV10": -1.51, "rev-vdW-DF2": -1.23, "RPBE-D3": -1.32, "HSE06-D3": -1.7, "ωB97M-V": -1.39}, {"member": "bare anatase TiO₂(101)", "note": "0.9 per nm²; Mo bonded to the surface's O at 1.91 Å, with 1 Mo–Cl bond much stretched; its class is unchecked against measurements; its own record has a doubt", "r²SCAN+rVV10": -1.69, "rev-vdW-DF2": -1.33, "RPBE-D3": -1.43, "HSE06-D3": -1.86, "ωB97M-V": -1.61}, {"member": "bare anatase TiO₂(001)", "note": "0.8 per nm²; O bonded to the surface's Ti at 1.83 Å, with 2 Mo–Cl bonds much stretched, with 1 Ti–O bond of the slab opened; counted from a metastable form of the clean slab; its class is unchecked against measurements; its own record has a doubt", "r²SCAN+rVV10": -3.67, "rev-vdW-DF2": -3.03, "RPBE-D3": -2.67, "HSE06-D3": -3.79, "ωB97M-V": -3.4}, {"member": "bare tetragonal SrTiO₃(001), TiO₂-ended", "note": "0.8 per nm²; Mo bonded to the surface's O at 1.86 Å; the search also met a lower product of a reaction, at -3.36 eV in r²SCAN+rVV10; its class is unchecked against measurements", "r²SCAN+rVV10": -2.71, "rev-vdW-DF2": -2.29, "RPBE-D3": -2.35, "HSE06-D3": -3.09, "ωB97M-V": -2.77}, {"member": "bare tetragonal SrTiO₃(001), SrO-ended", "note": "0.8 per nm²; Mo bonded to the surface's O at 1.78 Å; its class is unchecked against measurements", "r²SCAN+rVV10": -3.87, "rev-vdW-DF2": -3.51, "RPBE-D3": -3.69, "HSE06-D3": -4.11, "ωB97M-V": -3.87}], "agreement": {"margin": 0.05, "all methods": {"on_each_member's_sign": {"agree": 5, "disagree": 0}, "on_each_pair's_order": {"agree": 10, "disagree": 0}}, "rev-vdW-DF2 against r²SCAN+rVV10": {"on_each_member's_sign": {"agree": 5, "disagree": 0}, "on_each_pair's_order": {"agree": 10, "disagree": 0}, "mean_difference": 0.412, "mean_absolute_difference_as_percent_of_the_mean_size": 15.3, "mean_absolute_difference_in_changes_between_members_as_percent_of_their_mean_size": 11.6}, "RPBE-D3 against r²SCAN+rVV10": {"on_each_member's_sign": {"agree": 5, "disagree": 0}, "on_each_pair's_order": {"agree": 10, "disagree": 0}, "mean_difference": 0.398, "mean_absolute_difference_as_percent_of_the_mean_size": 14.8, "mean_absolute_difference_in_changes_between_members_as_percent_of_their_mean_size": 27.0}, "HSE06-D3 against r²SCAN+rVV10": {"on_each_member's_sign": {"agree": 5, "disagree": 0}, "on_each_pair's_order": {"agree": 10, "disagree": 0}, "mean_difference": -0.22, "mean_absolute_difference_as_percent_of_the_mean_size": 8.2, "mean_absolute_difference_in_changes_between_members_as_percent_of_their_mean_size": 8.8}, "ωB97M-V against r²SCAN+rVV10": {"on_each_member's_sign": {"agree": 5, "disagree": 0}, "on_each_pair's_order": {"agree": 10, "disagree": 0}, "mean_difference": 0.082, "mean_absolute_difference_as_percent_of_the_mean_size": 3.9, "mean_absolute_difference_in_changes_between_members_as_percent_of_their_mean_size": 11.6}}}]}